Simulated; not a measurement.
{"material": "Pmn2₁ AgCd₂GaS₄(100) on P2₁/c Ag₂SiS₃(001)", "family": "junctions of semiconductors and insulators", "design": {"substrate": "Ag2SiS3", "film": "AgCd2GaS4", "fit": 1}, "method": "One abrupt interface between two stoichiometric slabs in vacuum, at 0 K, with the film strained to the substrate. Indices are on the axes of each space group's standard setting. Each crystal was relaxed beforehand in r²SCAN+rVV10 in VASP. The learned potential PET-MAD ranked its faces and endings, and with D3 chose the arrangement, and but for magnetic metals and some other magnets set the film's thinning and inner displacements and each slab's far face, which DFT holds as they are. r²SCAN+rVV10 in our DFT code (PAW, 480 eV, dipole correction) relaxed up to 6 Å on each side of the interface, and the same atoms of each slab alone, for up to three pairs of endings. The values are those of the pair with the highest work of separation less the cost of its two cuts, which is the potential's less what the bare slabs gain in DFT. Band edges are those of the unstrained bulk crystals in HSE06, plus any spin–orbit shift from r²SCAN in VASP, lined up by the atoms' potentials in each slab's middle, and followed to the interface along any field there.", "check_against_measurements": {"summary": "The valence offsets were compared with published measurements on 103 pairs, whatever face was measured, and the conduction offsets on 40, many of them derived from measured gaps. They were 0.91 and 0.93 eV off (root mean square). Half of the valence offsets were within 0.38 eV, but 19 missed by over 1 eV, and the worst by 3.9 eV. Sorted afterwards, those with a face that is said to be made neutral by a partly filled plane, or with a warning of a field, did no better than predicting no change, and those with a gap of over 6 eV were about 1.2 eV off. The work and the dipole are unchecked. About a fifth of the library was added after this comparison: most of its magnets, ordered alloys and semimetals, every crystal of over 24 atoms, and those with Pr, Nd or a noble gas.", "properties": {"valence offset": {"bar": "missed, with a mean error in a change of 0.92 eV, against a bar of 0.35 and 1.76 for predicting no change", "least_change_taken_as_resolved": "0.95 eV"}, "conduction offset": {"bar": "missed, with a mean error in a change of 0.70 eV, against a bar of 0.35 and 1.42 for predicting no change", "least_change_taken_as_resolved": "0.95 eV"}}}, "warnings": ["Nothing tests how far the two crystals would react in time, or whether this interface could be grown. Other faces, endings or oxygen contents can give very different values."], "caution": "Some of these results are doubtful; see the notes after them.", "substrate": {"formula": "Ag2SiS3", "space_group": "P2_1/c", "lattice_lengths_A": [6.587, 6.612, 13.043], "face": "(001)", "cells_in_the_ending": 1, "outer_planes_before_relaxing": "Ag, S₂ at 1.1 Å, Ag at 1.6 Å, Si₂S at 2.8 Å (the cut goes through a plane of Ag₂, and leaves it partly filled, with Ag)", "on_the_relaxed_bare_face": "each element's outermost atom lies at a depth of 0.0 Å for Ag, 0.2 Å for S and 2.0 Å for Si", "hse06_gap_eV": 2.51, "r2scan_rvv10_gap_without_spin_orbit_coupling_eV": 1.82, "spin_orbit_coupling_included": true, "bare_ionisation_energy_eV": 6.14, "bare_electron_affinity_eV": 3.63}, "film": {"formula": "AgCd2GaS4", "space_group": "Pmn2_1", "lattice_lengths_A": [8.135, 6.902, 6.609], "face": "(100)", "cells_in_the_ending": 1, "outer_planes_before_relaxing": "Cd₂S₂, AgGaS₂ at 2.2 Å", "on_the_relaxed_bare_face": "each element's outermost atom lies at a depth of 0.0 Å for S, 0.9 Å for Cd, 2.4 Å for Ag and 2.5 Å for Ga", "note": "The lattice lengths are the unstrained crystal's, and the bare levels the strained film's.", "hse06_gap_eV": 2.23, "r2scan_rvv10_gap_without_spin_orbit_coupling_eV": 1.56, "spin_orbit_coupling_included": true, "bare_ionisation_energy_eV": 6.53, "bare_electron_affinity_eV": 4.3}, "fit": "1 cell of AgCd₂GaS₄(100) on 1 of Ag₂SiS₃(001), with [001] along [100], in 43.6 Å² and 96 atoms; the film is strained by −0.3% and −4.2% in the plane and +2.9% along its normal", "values": {"valence_offset_eV": 0.05, "conduction_offset_eV": -0.23, "work_of_separation_J_per_m2": 0.77, "shortest_distance_across_A": 2.5, "interface_dipole_eV": 0.44, "alignment": "between types I and II, as the two valence edges are nearly level"}, "standard_errors": {"work_of_separation_J_per_m2": 0.02, "valence_offset_eV": 0.09, "conduction_offset_eV": 0.09, "interface_dipole_eV": 0.06, "shortest_distance_across_A": 0.04}, "definitions": {"valence_offset_eV": "The film's valence edge less the substrate's.", "conduction_offset_eV": "The film's conduction edge less the substrate's.", "work_of_separation_J_per_m2": "The energy to part the interface into two relaxed slabs, with the film still strained.", "shortest_distance_across_A": "The shortest distance between an atom of the substrate and one of the film.", "interface_dipole_eV": "How far joining raises the film's levels against the substrate's, from where a common vacuum level puts them.", "standard_errors": "Rough allowances for tied endings, a field in a slab, charge in r²SCAN's bands or a semimetal's gap on the k-mesh. They aren't statistical, and leave out the method's own error."}, "search": ["the learned potential PET-MAD, with D3's dispersion, relaxed 128 placings of 4 pairs of endings, and has a work of separation of 0.76 J/m² for this one", "Ag₂SiS₃ ends, before relaxing and in one cell of its face, in Ag, S₂ at 1.1 Å, Ag at 1.6 Å, Si₂S at 2.8 Å (the cut goes through a plane of Ag₂, and leaves it partly filled, with Ag)", "AgCd₂GaS₄ ends, before relaxing and in one cell of its face, in Cd₂S₂, AgGaS₂ at 2.2 Å"], "other_endings": ["in the same DFT with AgCd₂GaS₄ ending in AgGaS₂, Cd₂S₂ at 2.0 Å, which ranks 0.03 J/m² behind: valence offset −0.12 eV, conduction offset −0.40 eV, dipole +0.32 eV and work of separation 0.74 J/m², with a bare ionisation energy of 6.57 eV for AgCd₂GaS₄ and Ga–S nearest across (its joined cell's furthest atom, of Ag, moved 0.47 Å)", "in the same DFT with Ag₂SiS₃ ending in Ag, S₂ at 1.2 Å, Ag at 1.7 Å, Si₂S at 2.8 Å (the cut goes through a plane of Ag₂, and leaves it partly filled, with Ag), which ranks 0.12 J/m² behind: valence offset −0.38 eV, conduction offset −0.67 eV, dipole +0.02 eV and work of separation 0.65 J/m², with a bare ionisation energy of 6.12 eV for Ag₂SiS₃ and Cd–S nearest across (its joined cell's furthest atom, of Cd, moved 0.73 Å)", "another pair of endings ties with the first, in this ranking or in the potential's alone, so its values could have come first"], "bonding": "shortest distance across 2.50 Å (S–Ag, the film's atom first); contacts within 1.17 times their covalent radii and 0.7 Å of both atoms' shortest: S–Ag 4.6 per nm² at 2.50–2.56 Å, Cd–S 4.6 per nm² at 2.64–2.67 Å, Cd–Ag 2.3 per nm² at 3.24 Å", "structure": {"cell_A": [[6.587, 0.0, 0.0], [0.0, 6.612, 0.0], [0.0, 0.0, 60.48]], "symbols": "Ag S S Ag S Si Si S Ag S S Ag Ag S S Ag S Si Si S Ag S S Ag Ag S S Ag S Si Si S Ag S S Ag Ag S S Ag S Si Si S Ag S S Ag Ag Ga S S S Cd Cd S Ag Ga S S S Cd Cd S Ag Ga S S S Cd Cd S Ag Ga S S S Cd Cd S Ag Ga S S S Cd Cd S Ag Ga S S S Cd Cd S", "substrate_atoms": 48, "positions_from_the_learned_potential_A": [[4.3, 3.22, 6.97], [6.16, 1.69, 7.13], [2.57, 4.85, 7.1], [0.42, 3.92, 7.97], [3.1, 1.19, 8.76], [5.28, 1.07, 8.93], [3.23, 5.64, 8.92], [5.39, 5.54, 9.19], [1.72, 2.58, 10.34], [5.9, 2.01, 10.7], [2.27, 5.0, 10.68], [4.2, 3.53, 11.83], [0.81, 0.22, 11.87], [2.74, 1.68, 12.96], [5.68, 5.32, 13.01], [3.27, 5.88, 13.49], [6.18, 2.18, 14.45], [1.76, 2.28, 14.71], [6.29, 4.33, 14.75], [1.87, 4.44, 15.01], [4.78, 0.73, 15.97], [2.37, 1.29, 16.45], [5.31, 4.94, 16.5], [0.66, 6.39, 17.6], [3.86, 3.08, 17.63], [5.79, 1.63, 18.73], [2.14, 4.6, 18.78], [6.32, 4.04, 19.26], [2.65, 1.13, 20.22], [4.81, 1.03, 20.48], [2.76, 5.59, 20.51], [4.92, 5.48, 20.77], [1.24, 2.57, 21.73], [5.42, 2.01, 22.21], [1.77, 4.98, 22.27], [3.71, 3.53, 23.36], [0.32, 0.22, 23.39], [2.24, 1.68, 24.58], [5.2, 5.32, 24.51], [2.79, 5.88, 24.97], [5.67, 2.22, 26.02], [1.23, 2.31, 26.31], [5.8, 4.37, 26.26], [1.38, 4.47, 26.54], [4.5, 1.09, 27.93], [1.93, 1.33, 28.03], [4.77, 5.15, 27.92], [0.43, 6.04, 28.84], [0.84, 6.03, 52.81], [4.11, 0.82, 52.81], [5.07, 5.58, 53.45], [2.14, 1.44, 53.51], [5.15, 2.04, 51.25], [4.4, 4.46, 51.3], [1.12, 2.13, 51.32], [1.87, 4.54, 51.03], [4.35, 1.02, 49.01], [1.11, 5.48, 49.11], [1.83, 1.01, 49.14], [5.43, 5.33, 49.14], [1.85, 4.55, 47.18], [1.08, 2.15, 47.03], [4.37, 4.53, 47.02], [5.15, 2.13, 46.87], [1.11, 5.56, 44.93], [4.42, 1.19, 44.93], [5.18, 5.67, 44.93], [2.15, 1.28, 44.93], [5.15, 2.13, 42.99], [4.38, 4.53, 42.84], [1.08, 2.15, 42.83], [1.86, 4.54, 42.68], [4.41, 1.11, 40.74], [1.12, 5.48, 40.74], [1.88, 1.01, 40.74], [5.44, 5.4, 40.75], [1.85, 4.55, 38.81], [1.08, 2.15, 38.66], [4.37, 4.53, 38.65], [5.15, 2.13, 38.5], [1.11, 5.56, 36.56], [4.42, 1.19, 36.56], [5.18, 5.67, 36.56], [2.15, 1.28, 36.56], [5.18, 2.14, 34.66], [4.41, 4.54, 34.44], [1.12, 2.18, 34.44], [1.89, 4.59, 34.32], [4.39, 1.05, 32.55], [1.13, 5.52, 32.39], [1.87, 1.05, 32.34], [5.46, 5.34, 32.31], [1.88, 4.64, 30.42], [0.95, 2.3, 30.3], [4.4, 4.15, 30.32], [5.12, 1.82, 30.24]], "relaxed_positions_A": [[4.3, 3.22, 6.97], [6.16, 1.69, 7.13], [2.57, 4.85, 7.1], [0.42, 3.92, 7.97], [3.1, 1.19, 8.76], [5.28, 1.07, 8.93], [3.23, 5.64, 8.92], [5.39, 5.54, 9.19], [1.72, 2.58, 10.34], [5.9, 2.01, 10.7], [2.27, 5.0, 10.68], [4.2, 3.53, 11.83], [0.81, 0.22, 11.87], [2.74, 1.68, 12.96], [5.68, 5.32, 13.01], [3.27, 5.88, 13.49], [6.18, 2.18, 14.45], [1.76, 2.28, 14.71], [6.29, 4.33, 14.75], [1.87, 4.44, 15.01], [4.78, 0.73, 15.97], [2.37, 1.29, 16.45], [5.31, 4.94, 16.5], [0.66, 6.39, 17.6], [3.86, 3.08, 17.63], [5.79, 1.63, 18.73], [2.14, 4.6, 18.78], [6.32, 4.04, 19.26], [2.65, 1.13, 20.22], [4.81, 1.03, 20.48], [2.76, 5.59, 20.51], [4.92, 5.48, 20.77], [1.24, 2.57, 21.73], [5.42, 2.01, 22.21], [1.77, 4.98, 22.27], [3.71, 3.53, 23.36], [0.32, 0.22, 23.39], [2.23, 1.68, 24.55], [5.19, 5.32, 24.49], [2.79, 5.89, 25.01], [5.67, 2.21, 26.01], [1.24, 2.3, 26.29], [5.8, 4.37, 26.25], [1.37, 4.46, 26.54], [4.49, 1.1, 27.93], [1.92, 1.31, 28.01], [4.76, 5.15, 27.9], [0.4, 6.05, 28.88], [0.85, 6.04, 52.82], [4.12, 0.83, 52.81], [5.08, 5.59, 53.45], [2.16, 1.44, 53.52], [5.16, 2.05, 51.26], [4.41, 4.47, 51.3], [1.13, 2.14, 51.33], [1.88, 4.55, 51.04], [4.36, 1.03, 49.01], [1.12, 5.48, 49.11], [1.84, 1.02, 49.15], [5.44, 5.34, 49.15], [1.87, 4.55, 47.18], [1.09, 2.15, 47.04], [4.38, 4.53, 47.02], [5.16, 2.14, 46.88], [1.13, 5.57, 44.93], [4.43, 1.2, 44.93], [5.19, 5.68, 44.94], [2.16, 1.29, 44.93], [5.16, 2.13, 42.99], [4.39, 4.53, 42.85], [1.09, 2.15, 42.83], [1.87, 4.55, 42.69], [4.42, 1.12, 40.75], [1.13, 5.49, 40.75], [1.9, 1.01, 40.75], [5.45, 5.4, 40.75], [1.87, 4.55, 38.81], [1.09, 2.15, 38.67], [4.38, 4.53, 38.65], [5.16, 2.14, 38.5], [1.13, 5.57, 36.56], [4.43, 1.2, 36.56], [5.19, 5.68, 36.57], [2.16, 1.29, 36.56], [5.19, 2.14, 34.65], [4.41, 4.55, 34.46], [1.12, 2.17, 34.45], [1.89, 4.59, 34.32], [4.4, 1.04, 32.55], [1.13, 5.52, 32.39], [1.87, 1.05, 32.34], [5.45, 5.33, 32.3], [1.88, 4.64, 30.41], [0.97, 2.29, 30.3], [4.4, 4.15, 30.32], [5.13, 1.81, 30.23]], "largest_force_eV_per_A": 0.039}, "notes_on_the_results": {"warnings": ["Ag₂SiS₃'s bare levels, and so the dipole, are those of its partly filled plane, and may be far from a real surface's. So may the line-up, where the crystals hardly bond."]}, "run_times": ["structure search with the learned potential PET-MAD and D3 (96 atoms): 278 s on 16 vCPUs (Intel Xeon).", "r²SCAN+rVV10 potentials and edges of a bulk crystal in our DFT code, 2 runs (16 to 24 atoms): 10 to 13 s each on 16 vCPUs (AMD EPYC).", "HSE06 band edges of a bulk crystal in our DFT code (24 atoms): 30 s on 60 vCPUs (AMD EPYC).", "HSE06 band edges of a bulk crystal in our DFT code (16 atoms): 14 s on 16 vCPUs (AMD EPYC).", "r²SCAN+rVV10 relaxation of a slab in our DFT code, 7 runs (48 to 96 atoms): 52 to 368 s each on 16 vCPUs (Intel Xeon).", "r²SCAN+rVV10 single point of a slab in our DFT code, 7 runs (48 to 96 atoms): 38 to 237 s each on 16 vCPUs (Intel Xeon)."]}